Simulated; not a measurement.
{"formula": "Cs2ZrGe2O7", "space_group": "C2/c", "property": "Bader charges", "method": {"name": "r²SCAN, with Bader's analysis of the density", "program": "our DFT code", "known_error": "In our tests on over 100 crystals, our DFT code's and VASP's mean charges of an element differed by 0.01 e in the median, and by about 0.3 e at most, in perchlorates, where our DFT code's match a calculation with all the electrons."}, "notes": ["A Bader charge is not an oxidation state: in a salt it's usually smaller, and in an alloy it also counts how the atoms share the space.", "Our own script averages the atoms' charges, and gives any maximum of the density on a bond between two like atoms of a non-metal or metalloid to those atoms.", "The remaining notes are on the crystal's structure and ground state.", "The gap in r²SCAN is typically 20 to 30% too narrow, by our tests."], "values": {"mean_charges_e": {"Cs": 0.86, "Zr": 2.76, "Ge": 2.47, "O": -1.35}, "mean_basin_volumes_Å3": {"Cs": 31.0, "Zr": 10.2, "Ge": 7.8, "O": 15.7}}, "structure": {"cell": {"a": 10.17, "b": 5.84, "c": 13.755, "beta": 104.86}, "sites": [["Cs", "8f", 0.1479, 0.2266, 0.6805], ["Zr", "4c", 0.25, 0.25, 0], ["Ge", "8f", 0.0412, 0.2681, 0.3797], ["O", "4e", 0, 0.1902, 0.25], ["O", "8f", 0.1158, 0.2879, 0.0921], ["O", "8f", 0.1264, 0.4704, 0.8917], ["O", "8f", 0.1399, 0.036, 0.4342]], "relaxed_in": "r²SCAN", "starting_structure": "a guess, made by putting other elements into another crystal's structure, and relaxing or resizing it with learned potentials"}, "ground_state": {"method": "r²SCAN", "program": "our DFT code", "energy_above_hull_meV_per_atom": 0, "magnetic_order": "none"}, "run_times": {"this_property": ["Our DFT code, r²SCAN single point with Bader charges (24 atoms, 120 k-points): 27 s on 16 vCPUs (Intel Xeon)."]}}